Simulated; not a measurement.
{"property": "binding of a point defect to a dislocation", "host": "Nb", "host_structure": "bcc", "dislocation": "1/2⟨111⟩ 71° mixed dislocation", "burgers_vector": "1/2⟨111⟩, 2.83 Å long", "line": "⟨111⟩", "glide_plane": "{110}", "defect": "Ge in place of Nb", "series": ["Substitutes for Nb, and its vacancy, at the 1/2⟨111⟩ 71° mixed dislocation in Nb, by defect", "Ge in place of Nb at the dislocations of Nb, by dislocation", "Substitutional Ge at the 1/2⟨111⟩ 71° mixed dislocation in bcc elements, by host"], "definition": "The defect's energy in the perfect crystal less that at its best place found at the core, each over the same cell without it, so that a positive value means attraction. The defect is defined by the atoms added and removed, and may take any shape.", "cell": "A periodic cell of 414 atoms, 8.5 Å long along the line, has two straight dislocations of opposite sign. Each lies 19 Å from the nearest other, and the cell was strained to cancel its mean normal stresses across the line, which leaves shear stresses of up to 0.2 GPa. One dislocation takes the defect.", "method": "Plane-wave PAW DFT in our DFT code, at 0 K, with no vibrations or spin–orbit coupling. Every run has a cutoff of 330 eV (the middle of its fade, and below the program's default for many elements) and Gaussian smearing of 0.25 eV. PBEsol relaxed the structures, at its own lattice. The values in r²SCAN and RPBE are single points on those, scaled to each one's own volume. Each supercell's energy follows our DFT code's search for lower electronic states, magnetic ones included. The reference is a perfect supercell of 216 atoms with the same length along the line. Forces are under 0.02 eV/Å, with the atoms over 11 Å across the line from the defect held, on a 1×1×2 k-mesh that is shifted by a quarter step. Half-shifted meshes of 2×2×7 and 3×3×7 in the two cells, run from the same moments with no new search, change PBEsol's binding by +0.09 eV, which is added to each method's value. They also decide between places within 0.08 eV.", "search": "At the core the learned potential PET-MAD made 32 relaxations, from unlike sites and from random leaps. DFT relaxed 3 structures: the lowest of those and some sites picked for their strain or bonding. The perfect crystal was searched likewise, with 1 in DFT.", "known_errors": "This kind of calculation narrowly missed its check against measurements. r²SCAN gave 9 of 13 bindings within a factor of 1.5 (median error 18%), while H in Al, N in Fe, O in Ta and Ag in Al were 36 to 70% too weak. Differences between like cases had 13 of 16 signs right, but a median error of 53%, where 50% was allowed. That covers only the hosts Al, Fe, Ni, Cu, Ag, Ta and W. In a test with embedded-atom potentials, this cell bound a vacancy 14% more strongly in W and 15% more strongly in Fe than a cell over twice as wide. In 5 DFT repeats, a line at least half as long again changed the binding by 0.015 eV (3%) on average. In 11 random cases, a search twice as wide and from another seed changed none by over 0.03 eV (3%). On nine bindings in Al, Cu, Mo and W, eight of them in smaller cells, r²SCAN in VASP differed by 0.012 eV (2%) on average, and by at most 0.035 eV (9%). On 27 in Al, Nb and Ta it differed by 0.029 eV (4%) on average, and most for Fe, whose moments differed too: by 0.12 eV (14%) in Ta, and by 0.23 eV in Nb, where our DFT code found no binding. In 58 tests of r²SCAN, PBEsol and RPBE on small cells, these settings gave forces within 0.5% of those at 600 eV with the default cores.", "binding_energy_eV": {"PBEsol": 0.57, "r²SCAN": 0.62, "RPBE": 0.59}, "agreement": "All find attraction. They span 0.05 eV, or 8% of their mean size.", "by_place": {"about": "PBEsol's binding at each unlike place that it relaxed, on the relaxations' mesh, plus the finer meshes' change of the best place's binding. So the other rows can be 0.1 eV off.", "columns": ["x from the core's middle (Å)", "y", "the clean site's volume (% over the crystal's)", "nearest atoms", "binding (eV)"], "rows": [[1.3, -0.7, -4.1, "11 Nb at 2.58–3.11 Å", 0.57], [14.1, 0.1, -0.1, "14 Nb at 2.81–3.26 Å", -0.01, "between the dislocations"], [1.8, 1.9, 10.0, "10 Nb at 2.71–3.17 Å", -0.16]]}, "structures_in_PBEsol": {"about": "Of the main states. Atoms are given in Å from the guest, with z along the line, and at the core y normal to {110}. The crystal's nearest neighbours are 2.83 Å apart. A Löwdin charge depends on its basis, and suits only a comparison of the two places.", "clean_core": {"atoms_unlike_the_crystal's_by_common_neighbour_analysis_in_2.83_ang_of_line": {"other": 4}}, "at_the_core": {"ang_from_the_core's_middle": 1.5, "side": "the extra half-plane's (compressed)", "clean_site's_Voronoi_volume_percent_over_the_crystal's": -4.1, "nearest_atoms": "11 Nb at 2.58–3.11 Å", "ang_off_its_site": 0.11, "host_atoms_that_moved_over_0.3_bonds": 0, "Lowdin_charge_e": -0.45, "moment_added_to_the_cell_muB": 0.0, "atoms": ["Ge 0.00 0.00 0.00", "Nb 2.41 0.35 0.84", "Nb -2.38 0.16 -1.02", "Nb -1.24 -2.30 0.90", "Nb 1.33 -2.19 -1.06", "Nb 0.01 0.07 2.78", "Nb -0.10 0.09 -2.79", "Nb 0.18 2.52 -1.32", "Nb 0.20 2.50 1.46", "Nb -2.32 0.13 1.74", "Nb 2.33 0.33 -1.97", "Nb 1.34 -2.18 1.77", "Nb -1.25 -2.30 -1.93", "Nb -2.90 2.63 0.23", "Nb 3.18 2.76 -0.27"]}, "in_the_perfect_crystal": {"nearest_atoms": "14 Nb at 2.81–3.24 Å", "ang_off_its_site": 0.0, "host_atoms_that_moved_over_0.3_bonds": 0, "Lowdin_charge_e": -0.5, "moment_added_to_the_cell_muB": 0.0, "atoms": ["Ge 0.00 0.00 0.00", "Nb 0.00 0.00 2.81", "Nb 0.00 0.00 -2.81", "Nb 1.34 -2.31 -0.94", "Nb -1.34 2.32 0.94", "Nb 2.67 0.00 0.94", "Nb -2.67 0.00 -0.94", "Nb -1.34 -2.31 0.95", "Nb 1.34 2.31 -0.95", "Nb 2.64 0.00 -1.87", "Nb -2.64 0.00 1.87", "Nb -1.32 -2.29 -1.87", "Nb 1.32 2.29 1.87", "Nb 1.32 -2.29 1.87", "Nb -1.32 2.29 -1.87"]}}, "run_times": ["PBEsol relaxation of the host alone in the dipole's cell, with a search for lower electronic states, in our DFT code (414 atoms): 89 s on one H100.", "a search of a defect's sites and shapes, with the learned potential PET-MAD, 2 runs (216 to 414 atoms): 68 to 71 s each on 16 vCPUs (AMD EPYC, Intel Xeon).", "PBEsol relaxation of the defect in the dipole's cell, with a search for lower electronic states, in our DFT code, 3 runs (414 atoms): 85 to 92 s each on one H100.", "PBEsol single point of the host alone in the dipole's cell, on a finer mesh, in our DFT code (414 atoms): 35 s on one H100.", "PBEsol single point of the defect in the dipole's cell, on a finer mesh, in our DFT code (414 atoms): 33 s on one H100.", "r²SCAN single point of the defect in the dipole's cell, with a search for lower electronic states, in our DFT code (414 atoms): 141 s on one H100.", "r²SCAN single point of the host alone in the dipole's cell, with a search for lower electronic states, in our DFT code (414 atoms): 125 s on one H100.", "RPBE single point of the defect in the dipole's cell, with a search for lower electronic states, in our DFT code (414 atoms): 72 s on one H100.", "RPBE single point of the host alone in the dipole's cell, with a search for lower electronic states, in our DFT code (414 atoms): 71 s on one H100.", "PBEsol relaxation of the host alone in the perfect supercell, with a search for lower electronic states, in our DFT code (216 atoms): 707 s on 16 vCPUs (AMD EPYC).", "PBEsol relaxation of the defect in the perfect supercell, with a search for lower electronic states, in our DFT code (216 atoms): 27 s on one H100.", "PBEsol single point of the host alone in the perfect supercell, on a finer mesh, in our DFT code (216 atoms): 22 s on one H200.", "PBEsol single point of the defect in the perfect supercell, on a finer mesh, in our DFT code (216 atoms): 26 s on one H100.", "r²SCAN single point of the defect in the perfect supercell, with a search for lower electronic states, in our DFT code (216 atoms): 41 s on one H100.", "r²SCAN single point of the host alone in the perfect supercell, with a search for lower electronic states, in our DFT code (216 atoms): 1,597 s on 16 vCPUs (AMD EPYC).", "RPBE single point of the defect in the perfect supercell, with a search for lower electronic states, in our DFT code (216 atoms): 33 s on one H100.", "RPBE single point of the host alone in the perfect supercell, with a search for lower electronic states, in our DFT code (216 atoms): 891 s on 16 vCPUs (AMD EPYC)."]}